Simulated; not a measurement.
{"series": "Pairs of Ge on a site of La with a defect on a site of O in hexagonal La2O3, at the charge +3", "what_changes": "the partner", "about": "These values are gathered from the members' own records, and the series may have further members that aren't given here. A pair of members is compared in the methods that have both. The methods disagree on it if two put it in opposite orders, each by more than any stated margin, and it's otherwise too close to tell if one is within that margin. Signs are counted likewise. A percentage is null where the mean size is within the margin. Agreement between methods doesn't show that they're right.", "quantities": [{"quantity": "the relaxation volume with the Fermi level tied to the conduction band's edge, in Å³", "methods_and_checks": ["Plane-wave PAW DFT, from supercells' stresses, with each method on its own lattice. Against measurements, and as a share of their mean size, HSE06 missed the volumes of 12 dopants in Si, Ge, GaAs and diamond by 20% on average, the pressure shifts of 16 levels in Si, Ge, GaAs and InP by 19%, and the traceless dipoles of 6 defects in Si and diamond by 26%, with every clear sign right. Most of those levels' shifts are largely the band's own. No other host was checked, and so no oxide or nitride."], "members": [{"member": "N on a site of O", "note": "This volume probably depends on the supercell.", "HSE06": 9.4, "DD-r²SCAN": 6.7, "r²SCAN": 7.0}, {"member": "a vacancy of O", "note": "This volume probably depends on the supercell.", "HSE06": 6.7, "DD-r²SCAN": 4.2, "r²SCAN": 4.8}], "agreement": {"margin": 0.7, "all methods": {"on_each_member's_sign": {"agree": 2, "disagree": 0}, "on_each_pair's_order": {"agree": 1, "disagree": 0}}, "DD-r²SCAN against HSE06": {"on_each_member's_sign": {"agree": 2, "disagree": 0}, "on_each_pair's_order": {"agree": 1, "disagree": 0}, "mean_difference": -2.6, "mean_absolute_difference_as_percent_of_the_mean_size": 32.3, "mean_absolute_difference_in_changes_between_members_as_percent_of_their_mean_size": 7.4}, "r²SCAN against HSE06": {"on_each_member's_sign": {"agree": 2, "disagree": 0}, "on_each_pair's_order": {"agree": 1, "disagree": 0}, "mean_difference": -2.15, "mean_absolute_difference_as_percent_of_the_mean_size": 26.7, "mean_absolute_difference_in_changes_between_members_as_percent_of_their_mean_size": 18.5}}}]}